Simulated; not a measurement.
{"material": "amorphous As₄₃Si₉Te₄₈", "family": "chalcogenide glasses", "design": {"Ge": 0, "As": 43, "Sb": 0, "Si": 9, "Ga": 0, "chalcogens": {"Te": 100}}, "nominal_atomic_percent": {"As": 43, "Si": 9, "Te": 48.0}, "method": "One small cell of this glass, which a learned potential quenched from the melt. r²SCAN-D3 in the DFT code relaxed the atoms without spin, in a cell whose volume the potential had set, and HSE06 was run on the result. A gap lies between a cell's highest filled and lowest empty levels at Γ. The gap without tail states leaves about four orbitals per hundred atoms out of each band. The formation energy is from the elements' crystals, with no correction. The quench is many orders of magnitude faster than any real melt's, and the glass has no hydrogen or pores, so a deposited film may be denser or lighter. This composition may crystallise or unmix when it is really melted. In tests r²SCAN-D3 lowered the potential's resting cells by 20 to 75 meV/atom, so the potential's structures are approximate.", "check_against_measurements": "None of these values has been checked against measurements.", "atoms_in_the_cell": {"As": 34, "Si": 7, "Te": 38}, "shows_crystalline_order": false, "formation_energy_ev_per_atom": 0.082, "r2scan_gap_ev": 0.415, "r2scan_gap_without_tail_states_ev": 1.079, "hse06_gap_ev": 0.692, "hse06_gap_without_tail_states_ev": 1.436, "relaxation": {"converged": true, "steps": 15, "energy_change_ev": -2.047, "largest_force_left_ev_per_angstrom": 0.034}, "structure_from_the_learned_potential": {"cubic_cell_side_angstrom": 13.597, "positions_angstrom": {"As": [[9.026, 2.67, 13.377], [12.317, 8.019, 10.971], [9.571, 5.392, 11.083], [6.16, 6.957, 11.574], [5.187, 5.877, 3.071], [4.849, 12.72, 0.607], [11.485, 3.084, 13.526], [8.226, 4.414, 2.725], [11.966, 12.244, 8.162], [9.876, 7.852, 11.414], [8.819, 2.047, 2.198], [11.311, 5.53, 0.663], [3.827, 5.312, 0.32], [1.458, 6.199, 4.952], [10.337, 11.264, 9.812], [11.332, 5.891, 4.724], [7.277, 12.986, 11.28], [1.095, 3.838, 4.269], [4.81, 1.501, 7.014], [8.136, 4.949, 0.268], [3.158, 7.305, 3.524], [9.769, 13.257, 11.227], [3.827, 8.816, 13.35], [6.271, 6.602, 5.2], [0.179, 10.517, 8.376], [1.182, 10.627, 2.339], [11.23, 2.385, 2.785], [1.133, 0.812, 6.291], [7.262, 13.296, 0.162], [13.189, 7.198, 3.639], [6.495, 3.915, 9.056], [4.214, 7.973, 5.683], [2.001, 3.117, 6.487], [12.272, 10.254, 2.394]], "Si": [[4.522, 10.222, 11.526], [4.151, 6.77, 10.317], [7.525, 5.861, 9.975], [7.124, 10.14, 5.308], [10.602, 4.706, 2.792], [12.622, 4.014, 5.455], [5.941, 4.894, 12.8]], "Te": [[2.1, 0.037, 8.625], [4.64, 3.366, 3.602], [6.608, 2.819, 5.627], [5.117, 10.248, 1.484], [12.183, 10.574, 11.571], [11.83, 10.906, 4.915], [7.076, 10.333, 11.302], [11.118, 1.997, 5.42], [1.383, 2.319, 12.194], [8.479, 7.246, 8.061], [0.844, 10.467, 5.779], [11.08, 12.434, 1.427], [7.398, 9.96, 7.809], [0.009, 0.166, 13.467], [0.177, 5.936, 1.402], [5.687, 2.849, 11.339], [13.207, 0.306, 9.798], [8.505, 12.064, 4.367], [8.733, 0.258, 7.349], [13.539, 4.17, 7.811], [3.717, 12.604, 11.744], [2.354, 5.716, 11.723], [3.115, 2.867, 0.968], [6.303, 13.438, 3.423], [3.401, 0.347, 5.018], [3.494, 9.097, 9.503], [4.615, 10.479, 5.111], [10.559, 5.224, 8.628], [6.15, 12.922, 7.87], [9.511, 1.695, 9.592], [7.944, 8.179, 3.966], [10.023, 8.061, 0.435], [12.566, 3.677, 11.183], [1.365, 9.776, 13.456], [4.428, 5.354, 8.242], [8.749, 11.101, 0.591], [1.482, 13.287, 2.18], [12.373, 8.287, 8.347]]}}, "structure_relaxed_by_dft": {"cubic_cell_side_angstrom": 13.597, "positions_angstrom": {"As": [[9.202, 2.555, 13.308], [12.453, 7.867, 10.904], [9.437, 5.449, 11.229], [6.148, 6.81, 11.629], [5.288, 6.045, 3.053], [4.993, 12.774, 0.642], [11.622, 3.217, 13.295], [8.278, 4.245, 2.799], [11.773, 12.019, 8.052], [9.98, 7.881, 11.3], [9.216, 1.997, 2.207], [11.261, 5.61, 0.671], [3.87, 5.043, 0.389], [1.496, 6.376, 4.83], [10.478, 10.944, 9.882], [11.392, 6.257, 4.627], [7.271, 12.539, 11.244], [1.052, 4.019, 4.101], [4.587, 1.65, 6.723], [8.21, 4.772, 0.338], [3.298, 7.48, 3.533], [9.742, 12.811, 11.338], [3.864, 8.763, 0.07], [6.343, 6.641, 5.257], [0.174, 10.567, 8.401], [1.059, 10.855, 2.254], [11.559, 2.624, 2.836], [1.076, 0.913, 6.085], [7.386, 13.141, 0.033], [13.28, 7.357, 3.428], [6.589, 3.916, 9.043], [4.207, 7.908, 5.817], [1.953, 3.211, 6.28], [12.216, 10.284, 2.396]], "Si": [[4.444, 10.022, 11.701], [4.16, 6.639, 10.356], [7.532, 5.935, 9.938], [6.977, 10.227, 5.598], [10.62, 4.83, 2.852], [12.685, 4.413, 5.439], [5.996, 4.719, 12.816]], "Te": [[1.89, 0.129, 8.471], [4.568, 3.595, 3.636], [6.571, 2.828, 5.454], [4.913, 10.416, 1.758], [12.576, 10.444, 11.459], [11.874, 11.238, 4.836], [6.993, 9.94, 11.59], [11.071, 2.467, 5.432], [1.677, 2.074, 11.978], [8.461, 7.302, 7.988], [0.8, 10.48, 5.798], [11.017, 12.478, 1.419], [7.456, 9.888, 8.06], [13.304, 0.188, 12.955], [0.137, 5.781, 1.383], [5.894, 2.714, 11.292], [12.754, 0.606, 9.205], [8.197, 12.274, 4.721], [8.525, 0.254, 7.5], [0.213, 4.646, 7.696], [3.741, 12.399, 11.796], [2.388, 5.739, 11.908], [3.256, 2.443, 0.674], [6.182, 13.435, 3.227], [3.345, 0.317, 4.778], [3.443, 8.946, 9.615], [4.459, 10.502, 5.547], [10.744, 4.769, 9.082], [5.85, 13.495, 8.221], [9.659, 1.363, 9.83], [7.801, 8.446, 4.058], [10.19, 8.123, 0.281], [12.71, 3.701, 10.963], [1.297, 9.402, 0.114], [4.415, 5.144, 8.307], [8.663, 10.977, 0.948], [0.901, 13.474, 1.851], [12.492, 8.25, 8.301]]}}, "run_times": ["a learned potential's quench at 0.5 K/ps in LAMMPS, 4 melts to a run, 4 runs (400 atoms): 5,514 to 5,578 s each on 4 vCPUs (AMD EPYC).", "a learned potential's quench of 6 small cells in LAMMPS (79 atoms): 197 s on 4 vCPUs (AMD EPYC).", "r²SCAN-D3 relaxation, 6 runs (79 atoms): 157 to 510 s each on 16 vCPUs (AMD EPYC).", "r²SCAN-D3 single point, 6 runs (79 atoms): 9 to 17 s each on 16 vCPUs (AMD EPYC, Intel Xeon).", "HSE06 single point, 6 runs (79 atoms): 27 to 56 s each on 16 vCPUs (AMD EPYC, Intel Xeon)."]}